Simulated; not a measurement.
{"material": "R-3m KSmS₂(0001) on Ama2 Sr₂GeSe₄(010)", "family": "junctions of semiconductors and insulators", "design": {"substrate": "Sr2GeSe4", "film": "KSmS2", "fit": 1}, "method": "One abrupt interface between two stoichiometric slabs in vacuum, at 0 K, with the film strained to the substrate. Indices are on the axes of each space group's standard setting. Each crystal was relaxed beforehand in r²SCAN+rVV10 in VASP. The learned potential PET-MAD ranked its faces and endings, and with D3 chose the arrangement, and but for magnetic metals and some other magnets set the film's thinning and inner displacements and each slab's far face, which DFT holds as they are. r²SCAN+rVV10 in our DFT code (PAW, 480 eV, dipole correction) relaxed up to 6 Å on each side of the interface, and the same atoms of each slab alone, for up to three pairs of endings. The values are those of the pair with the highest work of separation less the cost of its two cuts, which is the potential's less what the bare slabs gain in DFT. Band edges are those of the unstrained bulk crystals in HSE06, plus any spin–orbit shift from r²SCAN in VASP, lined up by the atoms' potentials in each slab's middle, and followed to the interface along any field there.", "check_against_measurements": {"summary": "The valence offsets were compared with published measurements on 103 pairs, whatever face was measured, and the conduction offsets on 40, many of them derived from measured gaps. They were 0.91 and 0.93 eV off (root mean square). Half of the valence offsets were within 0.38 eV, but 19 missed by over 1 eV, and the worst by 3.9 eV. Sorted afterwards, those with a face that is said to be made neutral by a partly filled plane, or with a warning of a field, did no better than predicting no change, and those with a gap of over 6 eV were about 1.2 eV off. The work and the dipole are unchecked. About a fifth of the library was added after this comparison: most of its magnets, ordered alloys and semimetals, every crystal of over 24 atoms, and those with Pr, Nd or a noble gas.", "properties": {"valence offset": {"bar": "missed, with a mean error in a change of 0.92 eV, against a bar of 0.35 and 1.76 for predicting no change", "least_change_taken_as_resolved": "0.95 eV"}, "conduction offset": {"bar": "missed, with a mean error in a change of 0.70 eV, against a bar of 0.35 and 1.42 for predicting no change", "least_change_taken_as_resolved": "0.95 eV"}}}, "known_limit": "Where our DFT code holds a lanthanide's 4f shell in the core, it uses pslibrary's PAW files with an added f projector. That projector was set by agreement with VASP, so a repeat in VASP isn't wholly independent.", "warnings": ["The 4f electrons of Sm are held in the core, as for a trivalent atom, by pslibrary's PAW files with an added f projector that was set by agreement with VASP.", "Nothing tests how far the two crystals would react in time, or whether this interface could be grown. Other faces, endings or oxygen contents can give very different values."], "caution": "Some of these results are doubtful; see the notes after them.", "substrate": {"formula": "Sr2GeSe4", "space_group": "Ama2", "lattice_lengths_A": [10.294, 10.559, 7.439], "face": "(010)", "cells_in_the_ending": 1, "outer_planes_before_relaxing": "Sr, Se₂ at 0.8 Å, SrSe₂ at 2.2 Å, Ge at 2.4 Å (the cut goes through a plane of Sr₂, and leaves it partly filled, with Sr)", "on_the_relaxed_bare_face": "each element's outermost atom lies at a depth of 0.0 Å for Sr, 0.1 Å for Se and 1.7 Å for Ge", "hse06_gap_eV": 2.63, "r2scan_rvv10_gap_without_spin_orbit_coupling_eV": 2.13, "spin_orbit_coupling_included": true, "bare_ionisation_energy_eV": 4.97, "bare_electron_affinity_eV": 2.34}, "film": {"formula": "KSmS2", "space_group": "R-3m", "lattice_lengths_A": [4.114, 4.114, 21.859], "face": "(0001)", "cells_in_the_ending": 2, "outer_planes_before_relaxing": "K, S₂ at 2.1 Å", "on_the_relaxed_bare_face": "each element's outermost atom lies at a depth of 0.0 Å for K, 1.7 Å for S and 3.2 Å for Sm", "note": "The lattice lengths are the unstrained crystal's, and the bare levels the strained film's.", "hse06_gap_eV": 3.09, "r2scan_rvv10_gap_without_spin_orbit_coupling_eV": 2.55, "spin_orbit_coupling_included": true, "bare_ionisation_energy_eV": 2.83, "bare_electron_affinity_eV": -0.26}, "fit": "10 cells of KSmS₂(0001) on 2 of Sr₂GeSe₄(010), with [10-10] along [001], in 153.2 Å² and 232 atoms; the film is strained by +4.4% and +0.1% in the plane and −1.2% along its normal", "values": {"valence_offset_eV": 0.23, "conduction_offset_eV": 0.69, "work_of_separation_J_per_m2": 0.72, "shortest_distance_across_A": 2.95, "interface_dipole_eV": -1.91, "alignment": "staggered (type II), with the lower conduction edge in Sr₂GeSe₄ and the higher valence edge in KSmS₂"}, "standard_errors": {}, "definitions": {"valence_offset_eV": "The film's valence edge less the substrate's.", "conduction_offset_eV": "The film's conduction edge less the substrate's.", "work_of_separation_J_per_m2": "The energy to part the interface into two relaxed slabs, with the film still strained.", "shortest_distance_across_A": "The shortest distance between an atom of the substrate and one of the film.", "interface_dipole_eV": "How far joining raises the film's levels against the substrate's, from where a common vacuum level puts them."}, "search": ["the learned potential PET-MAD, with D3's dispersion, relaxed 32 placings, and has a work of separation of 0.76 J/m² for this one", "Sr₂GeSe₄ ends, before relaxing and in one cell of its face, in Sr, Se₂ at 0.8 Å, SrSe₂ at 2.2 Å, Ge at 2.4 Å (the cut goes through a plane of Sr₂, and leaves it partly filled, with Sr)", "KSmS₂(0001) is made neutral by a partly filled outer plane, and ends, before relaxing and in 2 cells of its face, in K, S₂ at 2.1 Å", "the potential has no spin, and was given Y in place of Sm"], "other_endings": [], "bonding": "shortest distance across 2.95 Å (S–Sr, the film's atom first); contacts within 1.17 times their covalent radii and 0.7 Å of both atoms' shortest: S–Sr 3.3 per nm² at 2.95–3.19 Å, K–Se 7.8 per nm² at 3.11–3.74 Å, K–Ge 1.3 per nm² at 3.49–3.55 Å, K–Sr 1.3 per nm² at 3.86–3.89 Å", "structure": {"cell_A": [[7.439, 0.0, 0.0], [0.0, 20.589, 0.0], [0.0, 0.0, 56.0]], "symbols": "Sr Se Se Sr Se Se Ge Ge Se Se Sr Se Se Sr Sr Se Se Sr Se Se Ge Ge Se Se Sr Se Se Sr Sr Se Se Sr Se Se Ge Ge Se Se Sr Se Se Sr Sr Se Se Sr Se Se Ge Ge Se Se Sr Se Se Sr Sr Se Se Sr Se Se Ge Ge Se Se Sr Se Se Sr Sr Se Se Sr Se Se Ge Ge Se Se Sr Se Se Sr Sr Se Se Sr Se Se Ge Ge Se Se Sr Se Se Sr Sr Se Se Sr Se Se Ge Ge Se Se Sr Se Se Sr K S S Sm Sm S S K K S S Sm Sm S S K K S S Sm Sm S S K K S S Sm Sm S S K K S S Sm Sm S S K K S S Sm Sm S S K K S S Sm Sm S S K K S S Sm Sm S S K K S S Sm Sm S S K K S S Sm Sm S S K K S S Sm Sm S S K K S S Sm Sm S S K K S S Sm Sm S S K K S S Sm Sm S S K K S S Sm Sm S S K", "substrate_atoms": 112, "positions_from_the_learned_potential_A": [[0.29, 0.1, 7.02], [5.98, 2.56, 7.14], [1.19, 7.54, 7.1], [3.9, 7.48, 8.54], [2.71, 0.74, 8.68], [2.92, 4.49, 8.64], [4.27, 2.56, 8.73], [0.19, 7.57, 9.26], [6.2, 9.45, 9.36], [6.27, 5.71, 9.51], [0.46, 3.07, 9.67], [5.23, 2.41, 10.9], [1.92, 7.65, 10.9], [3.65, 20.56, 11.67], [3.89, 5.06, 11.71], [1.98, 2.57, 12.41], [5.12, 7.72, 12.47], [0.41, 7.72, 13.69], [6.37, 0.63, 13.97], [6.37, 4.52, 13.97], [0.28, 2.57, 14.05], [3.99, 7.72, 14.57], [2.66, 9.67, 14.65], [2.66, 5.77, 14.65], [4.13, 2.57, 14.93], [1.4, 2.57, 16.15], [5.7, 7.72, 16.21], [0.0, 0.0, 16.95], [0.0, 5.15, 16.95], [5.7, 2.57, 17.69], [1.4, 7.72, 17.75], [4.13, 7.72, 18.97], [2.66, 0.63, 19.25], [2.66, 4.52, 19.25], [3.99, 2.57, 19.33], [0.28, 7.72, 19.85], [6.37, 9.67, 19.93], [6.37, 5.77, 19.93], [0.41, 2.57, 20.21], [5.12, 2.57, 21.43], [1.98, 7.72, 21.49], [3.93, 20.41, 22.08], [3.57, 5.13, 22.17], [1.83, 2.56, 22.91], [5.29, 7.51, 22.9], [0.49, 8.05, 24.27], [6.49, 0.49, 24.56], [6.35, 4.29, 25.02], [0.34, 2.42, 24.8], [4.28, 7.63, 25.02], [2.99, 9.63, 25.17], [2.67, 5.89, 25.24], [4.07, 2.29, 24.88], [1.65, 2.45, 26.78], [5.95, 7.55, 26.69], [0.33, 5.16, 27.68], [0.29, 10.4, 7.02], [5.98, 12.85, 7.14], [1.19, 17.84, 7.1], [3.9, 17.78, 8.54], [2.71, 11.03, 8.68], [2.92, 14.79, 8.64], [4.27, 12.86, 8.73], [0.19, 17.86, 9.26], [6.2, 19.75, 9.36], [6.27, 16.0, 9.51], [0.46, 13.37, 9.67], [5.23, 12.71, 10.9], [1.92, 17.94, 10.9], [3.65, 10.26, 11.67], [3.89, 15.35, 11.71], [1.98, 12.87, 12.41], [5.12, 18.02, 12.47], [0.41, 18.02, 13.69], [6.37, 10.92, 13.97], [6.37, 14.82, 13.97], [0.28, 12.87, 14.05], [3.99, 18.02, 14.57], [2.66, 19.96, 14.65], [2.66, 16.07, 14.65], [4.13, 12.87, 14.93], [1.4, 12.87, 16.15], [5.7, 18.02, 16.21], [0.0, 10.29, 16.95], [0.0, 15.44, 16.95], [5.7, 12.87, 17.69], [1.4, 18.02, 17.75], [4.13, 18.02, 18.97], [2.66, 10.92, 19.25], [2.66, 14.82, 19.25], [3.99, 12.87, 19.33], [0.28, 18.02, 19.85], [6.37, 19.96, 19.93], [6.37, 16.07, 19.93], [0.41, 12.87, 20.21], [5.12, 12.87, 21.43], [1.98, 18.02, 21.49], [3.91, 10.2, 22.16], [3.64, 15.45, 22.17], [1.91, 12.81, 22.97], [5.39, 17.82, 22.88], [0.52, 18.17, 24.42], [6.43, 10.88, 24.64], [6.46, 14.68, 24.97], [0.37, 12.78, 24.8], [4.36, 17.91, 25.0], [2.98, 19.86, 25.04], [2.81, 16.1, 25.14], [4.07, 12.82, 25.18], [1.59, 12.75, 26.83], [5.92, 17.95, 26.75], [7.22, 14.94, 28.1], [3.39, 12.69, 48.98], [4.67, 10.63, 47.21], [1.01, 12.7, 47.15], [5.99, 12.69, 45.81], [2.2, 10.63, 45.72], [7.17, 14.75, 44.35], [3.5, 12.7, 44.35], [4.73, 10.64, 42.25], [1.01, 12.69, 42.25], [5.98, 12.69, 40.14], [2.26, 10.64, 40.14], [7.21, 10.64, 38.65], [3.49, 12.7, 38.65], [1.01, 12.7, 37.16], [4.73, 14.75, 37.16], [5.97, 12.69, 35.05], [2.25, 10.64, 35.05], [7.18, 10.65, 32.95], [3.49, 12.7, 32.94], [0.99, 12.7, 31.51], [4.7, 10.66, 31.52], [2.13, 14.79, 30.12], [6.01, 12.77, 30.0], [7.18, 10.44, 27.96], [3.39, 16.81, 48.98], [4.67, 14.75, 47.21], [1.01, 16.81, 47.15], [5.99, 16.81, 45.81], [2.2, 14.75, 45.72], [7.17, 18.87, 44.35], [3.5, 16.81, 44.35], [4.73, 14.75, 42.25], [1.01, 16.81, 42.25], [5.98, 16.81, 40.14], [2.26, 14.75, 40.14], [7.21, 14.75, 38.65], [3.49, 16.81, 38.65], [1.01, 16.81, 37.16], [4.73, 18.87, 37.16], [5.97, 16.81, 35.05], [2.25, 14.75, 35.05], [7.19, 14.72, 33.0], [3.52, 16.78, 32.99], [1.03, 16.84, 31.6], [4.75, 14.74, 31.56], [2.32, 18.85, 30.2], [6.02, 16.74, 30.18], [3.44, 16.77, 28.23], [3.39, 0.34, 48.98], [4.67, 18.87, 47.21], [1.01, 0.34, 47.15], [5.99, 0.34, 45.81], [2.2, 18.87, 45.72], [7.17, 2.4, 44.35], [3.5, 0.34, 44.35], [4.73, 18.87, 42.25], [1.01, 0.34, 42.25], [5.98, 0.34, 40.14], [2.26, 18.87, 40.14], [7.21, 18.87, 38.65], [3.49, 0.34, 38.65], [1.01, 0.34, 37.16], [4.73, 2.4, 37.16], [5.97, 0.34, 35.05], [2.25, 18.87, 35.05], [7.24, 18.89, 32.99], [3.53, 0.35, 32.99], [1.04, 0.35, 31.46], [4.79, 18.89, 31.58], [2.41, 2.43, 30.17], [6.01, 0.33, 30.2], [3.75, 0.06, 28.09], [3.39, 4.46, 48.98], [4.67, 2.4, 47.21], [1.01, 4.46, 47.15], [5.99, 4.46, 45.81], [2.2, 2.4, 45.72], [7.17, 6.52, 44.35], [3.5, 4.46, 44.35], [4.73, 2.4, 42.25], [1.01, 4.46, 42.25], [5.98, 4.46, 40.14], [2.26, 2.4, 40.14], [7.21, 2.4, 38.65], [3.49, 4.46, 38.65], [1.01, 4.46, 37.16], [4.73, 6.52, 37.16], [5.97, 4.46, 35.05], [2.25, 2.4, 35.05], [7.28, 2.42, 32.97], [3.57, 4.51, 32.95], [1.13, 4.41, 31.56], [4.81, 2.35, 31.54], [2.21, 6.46, 29.97], [6.13, 4.48, 30.09], [3.93, 4.56, 28.03], [3.39, 8.57, 48.98], [4.67, 6.52, 47.21], [1.01, 8.58, 47.15], [5.99, 8.57, 45.81], [2.2, 6.51, 45.72], [7.17, 10.64, 44.35], [3.5, 8.58, 44.35], [4.73, 6.52, 42.25], [1.01, 8.58, 42.25], [5.98, 8.58, 40.14], [2.26, 6.52, 40.14], [7.21, 6.52, 38.65], [3.49, 8.58, 38.65], [1.01, 8.58, 37.16], [4.73, 10.64, 37.16], [5.97, 8.58, 35.05], [2.25, 6.52, 35.05], [7.24, 6.51, 32.96], [3.49, 8.55, 32.92], [0.99, 8.57, 31.53], [4.83, 6.53, 31.54], [2.21, 10.62, 30.18], [5.98, 8.61, 30.2], [3.46, 8.74, 28.23]], "relaxed_positions_A": [[0.29, 0.1, 7.02], [5.98, 2.56, 7.14], [1.19, 7.54, 7.1], [3.9, 7.48, 8.54], [2.71, 0.74, 8.68], [2.92, 4.49, 8.64], [4.27, 2.56, 8.73], [0.19, 7.57, 9.26], [6.2, 9.45, 9.36], [6.27, 5.71, 9.51], [0.46, 3.07, 9.67], [5.23, 2.41, 10.9], [1.92, 7.65, 10.9], [3.65, 20.56, 11.67], [3.89, 5.06, 11.71], [1.98, 2.57, 12.41], [5.12, 7.72, 12.47], [0.41, 7.72, 13.69], [6.37, 0.63, 13.97], [6.37, 4.52, 13.97], [0.28, 2.57, 14.05], [3.99, 7.72, 14.57], [2.66, 9.67, 14.65], [2.66, 5.77, 14.65], [4.13, 2.57, 14.93], [1.4, 2.57, 16.15], [5.7, 7.72, 16.21], [0.0, 0.0, 16.95], [0.0, 5.15, 16.95], [5.7, 2.57, 17.69], [1.4, 7.72, 17.75], [4.13, 7.72, 18.97], [2.66, 0.63, 19.25], [2.66, 4.52, 19.25], [3.99, 2.57, 19.33], [0.28, 7.72, 19.85], [6.37, 9.67, 19.93], [6.37, 5.77, 19.93], [0.41, 2.57, 20.21], [5.12, 2.57, 21.43], [1.98, 7.72, 21.49], [3.92, 20.43, 22.1], [3.61, 5.13, 22.2], [1.85, 2.58, 22.91], [5.28, 7.56, 22.89], [0.47, 8.0, 24.29], [6.48, 0.51, 24.49], [6.34, 4.32, 24.98], [0.33, 2.43, 24.78], [4.27, 7.64, 25.01], [2.96, 9.62, 25.17], [2.68, 5.87, 25.23], [4.06, 2.3, 24.94], [1.59, 2.44, 26.79], [5.94, 7.54, 26.7], [0.31, 5.15, 27.72], [0.29, 10.4, 7.02], [5.98, 12.85, 7.14], [1.19, 17.84, 7.1], [3.9, 17.78, 8.54], [2.71, 11.03, 8.68], [2.92, 14.79, 8.64], [4.27, 12.86, 8.73], [0.19, 17.86, 9.26], [6.2, 19.75, 9.36], [6.27, 16.0, 9.51], [0.46, 13.37, 9.67], [5.23, 12.71, 10.9], [1.92, 17.94, 10.9], [3.65, 10.26, 11.67], [3.89, 15.35, 11.71], [1.98, 12.87, 12.41], [5.12, 18.02, 12.47], [0.41, 18.02, 13.69], [6.37, 10.92, 13.97], [6.37, 14.82, 13.97], [0.28, 12.87, 14.05], [3.99, 18.02, 14.57], [2.66, 19.96, 14.65], [2.66, 16.07, 14.65], [4.13, 12.87, 14.93], [1.4, 12.87, 16.15], [5.7, 18.02, 16.21], [0.0, 10.29, 16.95], [0.0, 15.44, 16.95], [5.7, 12.87, 17.69], [1.4, 18.02, 17.75], [4.13, 18.02, 18.97], [2.66, 10.92, 19.25], [2.66, 14.82, 19.25], [3.99, 12.87, 19.33], [0.28, 18.02, 19.85], [6.37, 19.96, 19.93], [6.37, 16.07, 19.93], [0.41, 12.87, 20.21], [5.12, 12.87, 21.43], [1.98, 18.02, 21.49], [3.87, 10.22, 22.18], [3.66, 15.45, 22.2], [1.91, 12.82, 22.98], [5.38, 17.84, 22.87], [0.5, 18.17, 24.43], [6.42, 10.88, 24.63], [6.43, 14.69, 24.96], [0.36, 12.79, 24.82], [4.36, 17.93, 25.0], [2.96, 19.88, 25.05], [2.81, 16.11, 25.15], [4.05, 12.8, 25.23], [1.56, 12.76, 26.85], [5.91, 17.98, 26.75], [7.21, 14.94, 28.12], [3.36, 12.69, 49.08], [4.64, 10.63, 47.31], [0.98, 12.7, 47.25], [5.95, 12.69, 45.91], [2.17, 10.63, 45.82], [7.14, 14.75, 44.45], [3.47, 12.7, 44.45], [4.7, 10.64, 42.35], [0.98, 12.69, 42.35], [5.94, 12.69, 40.24], [2.22, 10.64, 40.24], [7.18, 10.64, 38.75], [3.46, 12.7, 38.75], [0.98, 12.7, 37.26], [4.7, 14.75, 37.26], [5.94, 12.69, 35.15], [2.22, 10.64, 35.15], [7.15, 10.65, 33.03], [3.45, 12.69, 33.03], [0.98, 12.7, 31.55], [4.69, 10.66, 31.54], [2.13, 14.79, 30.09], [5.99, 12.78, 29.97], [7.16, 10.45, 27.98], [3.36, 16.81, 49.08], [4.64, 14.75, 47.31], [0.98, 16.81, 47.25], [5.95, 16.81, 45.91], [2.17, 14.75, 45.82], [7.14, 18.87, 44.45], [3.47, 16.81, 44.45], [4.7, 14.75, 42.35], [0.98, 16.81, 42.35], [5.94, 16.81, 40.24], [2.22, 14.75, 40.24], [7.18, 14.75, 38.75], [3.46, 16.81, 38.75], [0.98, 16.81, 37.26], [4.7, 18.87, 37.26], [5.94, 16.81, 35.15], [2.22, 14.75, 35.15], [7.16, 14.72, 33.07], [3.49, 16.79, 33.08], [1.01, 16.84, 31.65], [4.71, 14.74, 31.59], [2.32, 18.84, 30.18], [6.01, 16.74, 30.16], [3.45, 16.77, 28.23], [3.36, 0.34, 49.08], [4.64, 18.87, 47.31], [0.98, 0.34, 47.25], [5.95, 0.34, 45.91], [2.17, 18.87, 45.82], [7.14, 2.4, 44.45], [3.47, 0.34, 44.45], [4.7, 18.87, 42.35], [0.98, 0.34, 42.35], [5.94, 0.34, 40.24], [2.22, 18.87, 40.24], [7.18, 18.87, 38.75], [3.46, 0.34, 38.75], [0.98, 0.34, 37.26], [4.7, 2.4, 37.26], [5.94, 0.34, 35.15], [2.22, 18.87, 35.15], [7.22, 18.9, 33.08], [3.5, 0.35, 33.07], [1.02, 0.35, 31.48], [4.77, 18.89, 31.62], [2.4, 2.45, 30.12], [6.0, 0.33, 30.18], [3.71, 0.08, 28.12], [3.36, 4.46, 49.08], [4.64, 2.4, 47.31], [0.98, 4.46, 47.25], [5.95, 4.46, 45.91], [2.17, 2.4, 45.82], [7.14, 6.52, 44.45], [3.47, 4.46, 44.45], [4.7, 2.4, 42.35], [0.98, 4.46, 42.35], [5.94, 4.46, 40.24], [2.22, 2.4, 40.24], [7.18, 2.4, 38.75], [3.46, 4.46, 38.75], [0.98, 4.46, 37.26], [4.7, 6.52, 37.26], [5.94, 4.46, 35.15], [2.22, 2.4, 35.15], [7.26, 2.41, 33.06], [3.54, 4.5, 33.05], [1.1, 4.41, 31.62], [4.8, 2.36, 31.58], [2.2, 6.45, 29.94], [6.12, 4.48, 30.07], [3.9, 4.58, 28.04], [3.36, 8.57, 49.08], [4.64, 6.52, 47.31], [0.98, 8.58, 47.25], [5.95, 8.57, 45.91], [2.17, 6.51, 45.82], [7.14, 10.64, 44.45], [3.47, 8.58, 44.45], [4.7, 6.52, 42.35], [0.98, 8.58, 42.35], [5.94, 8.58, 40.24], [2.22, 6.52, 40.24], [7.18, 6.52, 38.75], [3.46, 8.58, 38.75], [0.98, 8.58, 37.26], [4.7, 10.64, 37.26], [5.94, 8.58, 35.15], [2.22, 6.52, 35.15], [7.21, 6.5, 33.05], [3.46, 8.56, 33.01], [0.97, 8.58, 31.56], [4.79, 6.52, 31.57], [2.21, 10.63, 30.15], [5.96, 8.6, 30.16], [3.45, 8.72, 28.22]], "largest_force_eV_per_A": 0.036}, "notes_on_the_results": {"warnings": ["Sr₂GeSe₄'s bare levels, and so the dipole, are those of its partly filled plane, and may be far from a real surface's. So may the line-up, where the crystals hardly bond.", "KSmS₂'s bare levels, and so the dipole, are those of its partly filled plane, and may be far from a real surface's. So may the line-up, where the crystals hardly bond.", "The joined cell has rearranged, moving an atom of K in KSmS₂ by 4.3 Å, and another search could end elsewhere.", "Alone, the slab of KSmS₂ has rearranged, moving an atom of K by 4.1 Å, much as in the joined cell. Its bare levels are that slab's, and the work is measured against it."]}, "run_times": ["structure search with the learned potential PET-MAD and D3 (232 atoms): 603 s on 16 vCPUs (AMD EPYC).", "r²SCAN+rVV10 potentials and edges of a bulk crystal in our DFT code, 2 runs (4 to 14 atoms): 5 to 10 s each on 16 vCPUs (AMD EPYC).", "HSE06 band edges of a bulk crystal in our DFT code (14 atoms): 34 s on 16 vCPUs (AMD EPYC).", "HSE06 band edges of a bulk crystal in our DFT code (4 atoms): 26 s on 16 vCPUs (Intel Xeon).", "r²SCAN+rVV10 relaxation of a slab in our DFT code, 3 runs (112 to 232 atoms): 299 to 2,055 s each on 16 vCPUs (Intel Xeon).", "r²SCAN+rVV10 single point of a slab in our DFT code (232 atoms): 558 s on 60 vCPUs (Intel Xeon).", "r²SCAN+rVV10 single point of a slab in our DFT code, 2 runs (112 to 120 atoms): 198 to 317 s each on 16 vCPUs (Intel Xeon)."]}